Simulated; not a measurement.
{"property": "nucleation of a metal on a surface: a small cluster, flat against heaped", "metal": "Zn", "atoms": 4, "substrate": "W(110), with half a layer of O in threefold hollows (2×1)", "series": ["Zn clusters on W(110), with half a layer of O in threefold hollows (2×1), by the number of atoms", "Clusters of 4 atoms on W(110), with half a layer of O in threefold hollows (2×1), by the metal", "Clusters of 4 Zn atoms, by the substrate"], "slab": "The slab was cut from the bulk crystal, with 4 atomic layers. The lowest 2 are held at the bulk's places. Its cell has 72 atoms.", "method": "Plane-wave PAW DFT, with a dipole correction, a 3×3 k-mesh and 0.15 eV of Gaussian smearing, from which the energies are extrapolated to none. r²SCAN+rVV10 (cutoff 570 eV) chose the structures. RPBE (510 eV) and PBEsol (510 eV) relaxed those again wherever they give a value, with no wider search. All are on r²SCAN+rVV10's lattice. In the DFT code each final energy had a search for lower electronic states with collinear spins, which doesn't try every magnetic order. There is no spin–orbit, zero-point or thermal term, and no vibrations were calculated. The free atom is in each method's lowest state, which needn't be the real atom's.", "search": "The learned potentials PET-MAD-S v1.6.0 and PET-OMat-S v1.0.0 (with D3) and a third one relaxed 450 random, grown and altered starts, and any that split or came within 4.3 Å of its periodic image was dropped. r²SCAN+rVV10 at 450 eV on a 2×2 k-mesh shifted off Γ began to relax 19 of their low structures, and went on with 6, of which 3 had the full settings. A potential also chose some of the relaxations' steps, but every structure here ends on DFT's own forces (at most 0.06 eV/Å, or 0.08 in the other relaxed methods).", "definitions": "A cluster is heaped if an atom sits on top of others, or stands over 1.2 Å above one and clearly further from the slab, so an upright one counts. Any other is called flat, and can be tilted, puckered or even three-dimensional. Either may be a saddle. One under which a bond of the slab has parted counts apart, as reacted. Reactions, alloying and defects weren't searched for. But for their difference, the energies are of the lower of flat and heaped, and a positive binding is a gain.", "known_errors": "This method missed our own marks against measurements. In r²SCAN+rVV10, dimers' binding on metals had a median error of 47% (0.09 eV; always guessing the measured median gives 34%), too strong in 6 of 14, with the right sign in 10 of 11 changes over 0.1 eV. Lone atoms' binding, nearly all on metals, had a median error of 26% (0.53 eV; always guessing the measured median gives 15%), too strong in 21 of 26, with the right sign in 48 of 62 changes over 0.1 eV. Whether the flat cluster of six is the lower gave the observed wetting in 50 of 59 pairs, and wrongly said 'wets' in 9 and 'does not wet' in 0, while guessing that metals alone are wetted gets 50. No nitride, silica or passivated face was among these. A search of twice the effort from another seed, on 25 random pairs of this sort, ended over 0.1 eV lower for 8 of 129 structures and as much higher for 1 (by at most 1.2 eV, or 11% of that one's binding against free atoms). It found 6 forms that the first hadn't, and missed 3. With a denser mesh (and a metal one layer thicker) or a wider sheet, the binding per atom of 12 clusters of four against free atoms moved by at most 0.09 eV (2%). Heaped less flat moved by at most 0.11 eV (10% of its mean size), but for one case whose new search missed the lowest heap, by 2.0 eV.", "doubts": ["Some of these results are doubtful; see the notes after them."], "note": "Its flat form's atoms differ in height by 1.0 Å, so that form isn't a level layer.", "energies_eV": {"heaped less flat, for the whole cluster (positive if flat is lower)": {"r²SCAN+rVV10": 0.28, "PBEsol": 0.34}, "binding per atom, against lone adatoms": {"r²SCAN+rVV10": 0.18, "RPBE": 0.14, "PBEsol": 0.13}, "binding of the last atom, against a lone adatom": {"r²SCAN+rVV10": -0.07, "RPBE": 0.02, "PBEsol": -0.18}, "energy per atom over the bulk metal": {"r²SCAN+rVV10": 0.37, "RPBE": 0.24, "PBEsol": 0.38}, "binding per atom, against free atoms": {"r²SCAN+rVV10": 1.31, "RPBE": 0.5, "PBEsol": 1.2}, "binding against two clusters, of 2 and 2 atoms": {"r²SCAN+rVV10": -0.02, "RPBE": 0.11, "PBEsol": -0.14}}, "agreement_on_the_sign": {"heaped less flat, for the whole cluster (positive if flat is lower)": "all 2 methods agree", "binding per atom, against lone adatoms": "all 3 methods agree"}, "changes_of_form": ["In RPBE the flat cluster became heaped."], "structures_in_r²SCAN+rVV10": {"surface_cell_ang": [[10.95, 0.0], [-3.65, 10.32]], "flat": {"shape": "planar", "raised_atoms": 0, "distances_between_neighbours_ang": [2.48, 2.48, 2.54, 2.97], "each_atom's_nearest_in_the_slab_ang": ["W 2.68, O 2.70, W 2.75, W 2.87", "W 2.75, W 2.75, W 2.86, O 2.96, O 3.01", "W 2.61, W 2.76, O 2.77, W 2.83", "O 2.05"], "heights_over_the_clean_slab's_highest_atom_but_H_ang": [1.02, 1.07, 0.96, 1.95], "largest_move_of_a_slab_atom_but_H_ang": 0.2, "bader_charge_e": 0.62, "atoms'_Hirshfeld_moments_muB": [0.0, 0.0, 0.0, 0.0], "moment_of_the_cell_muB": 0.0, "work_function_eV": 4.46, "binding_within_the_cluster_lifted_off_and_frozen_eV": 0.51, "binding_of_that_frozen_cluster_to_the_slab_eV": 4.73, "distance_to_its_periodic_image_ang": 5.5, "atoms_from_its_middle_ang": ["Zn 0.51 -3.04 -0.23", "Zn -0.16 -0.59 -0.18", "Zn -1.25 2.17 -0.29", "Zn 0.90 1.46 0.70"], "nearest_slab_atoms_ang": ["O 1.81 1.82 -1.11", "W -0.68 3.57 -2.41", "W 1.13 -1.60 -2.40", "O -1.98 -3.43 -1.22", "W 0.20 0.98 -2.40", "W -0.58 -4.35 -2.39", "W -2.41 0.81 -2.39", "O -3.83 1.73 -1.21", "W -1.52 -1.76 -2.41", "W 2.05 -4.20 -2.36", "O -2.92 -0.86 -1.22", "O 2.67 -0.77 -1.20", "W -3.30 3.42 -2.36", "O 0.84 4.41 -1.22", "O 3.54 -3.37 -1.22"]}, "heaped": {"shape": "planar", "raised_atoms": 1, "distances_between_neighbours_ang": [2.4, 2.4, 2.43], "each_atom's_nearest_in_the_slab_ang": ["O 2.09", "O 2.66", "O 2.26", "W 2.72, W 2.75, W 2.79, O 2.83"], "heights_over_the_clean_slab's_highest_atom_but_H_ang": [1.86, 2.38, 0.91, 1.01], "largest_move_of_a_slab_atom_but_H_ang": 0.19, "bader_charge_e": 0.8, "atoms'_Hirshfeld_moments_muB": [0.0, 0.0, 0.0, 0.0], "moment_of_the_cell_muB": 0.0, "work_function_eV": 4.33, "binding_within_the_cluster_lifted_off_and_frozen_eV": 0.02, "binding_of_that_frozen_cluster_to_the_slab_eV": 4.95, "distance_to_its_periodic_image_ang": 5.0, "atoms_from_its_middle_ang": ["Zn -1.13 0.81 0.31", "Zn 1.14 0.15 0.84", "Zn -2.99 -0.38 -0.63", "Zn 2.97 -0.58 -0.53"], "nearest_slab_atoms_ang": ["O -0.52 1.77 -1.44", "O -5.05 -0.85 -1.41", "W -2.07 0.94 -2.72", "O 0.32 -0.86 -1.47", "W -3.81 -1.82 -2.72", "W 3.43 0.94 -2.73", "W 4.32 -1.64 -2.67", "W 1.68 -1.79 -2.68", "W -4.70 0.81 -2.69", "W -1.17 -1.65 -2.68", "O 4.91 1.76 -1.51", "W 0.80 0.81 -2.69"]}}, "lone_adatom": {"binding_against_the_free_atom_eV": {"r²SCAN+rVV10": 1.13, "RPBE": 0.37, "PBEsol": 1.08}, "in_r²SCAN+rVV10": {"each_atom's_nearest_in_the_slab_ang": ["W 2.61, O 2.66, W 2.75, W 2.89"], "heights_over_the_clean_slab's_highest_atom_but_H_ang": [0.95], "largest_move_of_a_slab_atom_but_H_ang": 0.08, "bader_charge_e": 0.17, "atoms'_Hirshfeld_moments_muB": [0.0], "moment_of_the_cell_muB": 0.0, "work_function_eV": 4.8}}, "free_atom's_unpaired_electrons": {"r²SCAN+rVV10": 0.0, "RPBE": 0.0, "PBEsol": 0.0}, "bulk_metal_cohesive_energy_eV": {"r²SCAN+rVV10": 1.69, "RPBE": 0.74, "PBEsol": 1.58}, "clean_slab_in_r²SCAN+rVV10": {"work_function_eV": 5.13}, "other_runs": "Those of the lone adatom, the clean slab and the other references are in this pair's record of two atoms, and each smaller cluster's in its own.", "notes_on_the_results": {"doubts": ["With 4 Zn a learned potential gave a lower structure that came too near its periodic image, such as an endless chain, so a larger cell may hold a lower and longer shape."]}, "run_times": ["relaxations with a learned potential, and not DFT, 5 runs (76 atoms): 1 to 28 s each on one shared H100.", "search for a cluster's structures on the learned potential PET-MAD-S v1.6.0 (76 atoms): 325 s on 8 vCPUs (AMD EPYC).", "search for a cluster's structures on the learned potential PET-OMat-S v1.0.0 (76 atoms): 319 s on 8 vCPUs (AMD EPYC).", "r²SCAN+rVV10 points of a first look at a cluster, in the DFT code, 9 runs (76 atoms): 10 to 13 s each on one H100.", "r²SCAN+rVV10 points of a first look at a cluster (first steps chosen on PET-MAD-S v1.6.0, corrected to them), in the DFT code, 6 runs (76 atoms): 18 to 21 s each on one H100.", "r²SCAN+rVV10 points of a first look at a cluster (first steps chosen on PET-OMat-S v1.0.0, corrected to them), in the DFT code, 4 runs (76 atoms): 16 to 26 s each on one H100.", "r²SCAN+rVV10 points that relax a cluster, with the search for lower states (first steps chosen on PET-MAD-S v1.6.0, corrected to them), in the DFT code, 3 runs (76 atoms): 51 to 53 s each on one H100.", "RPBE points that relax a cluster, with the search for lower states (first steps chosen on PET-MAD-S v1.6.0, corrected to them), in the DFT code, 2 runs (76 atoms): 46 to 49 s each on one H100.", "PBEsol points that relax a cluster, with the search for lower states (first steps chosen on PET-MAD-S v1.6.0, corrected to them), in the DFT code, 2 runs (76 atoms): 31 to 43 s each on one H100.", "r²SCAN+rVV10 single points of a cluster lifted off its slab, with the search for lower states, in the DFT code, 2 runs (4 atoms): 11 to 19 s each on one H100."]}